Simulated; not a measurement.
{"series": "Ordered monolayers: R = 1H,1H,2H,2H-perfluorodecyl; bare Al(111); 2.90 molecules per nm²", "what_changes": "the head", "about": "These values are gathered from the members' own records, and the series may have further members that aren't given here. A pair of members is compared in the methods that have both. The methods disagree on it if two put it in opposite orders, each by more than any stated margin, and it's otherwise too close to tell if one is within that margin. Signs are counted likewise. A percentage is null where the mean size is within the margin. Agreement between methods doesn't show that they're right.", "quantities": [{"quantity": "the energy of the equation, per molecule, in eV", "methods_and_checks": ["Plane-wave PAW DFT in VASP 6.6.1, at 0 K with no vibrations. rev-vdW-DF2 relaxed the structures, and r²SCAN+rVV10, optB88-vdW and BEEF-vdW are single points on those. This slab is thin: in single points with six more planes, three layers bound 0.05 to 0.14 eV (3 to 4%) more weakly, and their changes of work function were up to 0.1 eV (8%) more negative. These calculations missed our marks against measured monolayers, as their changes of work function are off by 69 to 87%, mostly too negative, and their energies are unchecked. A second, harder search of 55 random layers found a packing over 0.1 eV lower for 3 of them, by up to 0.3 eV (16%). It moved their changes of work function, which depend strongly on the packing, by about 0.14 eV (12%) on average, and by up to 1.6 eV."], "members": [{"member": "R–COOH → RCOO* + ½ H₂", "rev-vdW-DF2": -2.43, "r²SCAN+rVV10": -2.58, "optB88-vdW": -3.07, "BEEF-vdW": -2.48}, {"member": "R–C≡CH → RCC* + ½ H₂", "rev-vdW-DF2": -1.15, "r²SCAN+rVV10": -1.26, "optB88-vdW": -1.69, "BEEF-vdW": -1.15}, {"member": "R–NH₂ → RNH₂*", "rev-vdW-DF2": -1.34, "r²SCAN+rVV10": -1.54, "optB88-vdW": -1.87, "BEEF-vdW": -1.18}, {"member": "R–OH → RO* + ½ H₂", "rev-vdW-DF2": -1.72, "r²SCAN+rVV10": -1.77, "optB88-vdW": -2.3, "BEEF-vdW": -1.69}, {"member": "R–PO(OH)₂ → RPO₃* + H₂", "rev-vdW-DF2": -3.93, "r²SCAN+rVV10": -4.16, "optB88-vdW": -4.65, "BEEF-vdW": -3.93}, {"member": "R–PO(OH)₂ → RPO₃H* + ½ H₂", "rev-vdW-DF2": -3.12, "r²SCAN+rVV10": -3.24, "optB88-vdW": -3.81, "BEEF-vdW": -3.04}, {"member": "R–SH → RS* + ½ H₂", "rev-vdW-DF2": -1.76, "r²SCAN+rVV10": -1.91, "optB88-vdW": -2.32, "BEEF-vdW": -1.68}, {"member": "R–SO₃H → RSO₃* + ½ H₂", "rev-vdW-DF2": -2.67, "r²SCAN+rVV10": -2.78, "optB88-vdW": -3.32, "BEEF-vdW": -2.68}], "agreement": {"margin": 0.1, "all methods": {"on_each_member's_sign": {"agree": 8, "disagree": 0}, "on_each_pair's_order": {"agree": 26, "disagree": 0, "too_close_to_tell": 2}}, "r²SCAN+rVV10 against rev-vdW-DF2": {"on_each_member's_sign": {"agree": 8, "disagree": 0}, "on_each_pair's_order": {"agree": 27, "disagree": 0, "too_close_to_tell": 1}, "mean_difference": -0.14, "mean_absolute_difference_as_percent_of_the_mean_size": 6.2, "mean_absolute_difference_in_changes_between_members_as_percent_of_their_mean_size": 5.8}, "optB88-vdW against rev-vdW-DF2": {"on_each_member's_sign": {"agree": 8, "disagree": 0}, "on_each_pair's_order": {"agree": 27, "disagree": 0, "too_close_to_tell": 1}, "mean_difference": -0.614, "mean_absolute_difference_as_percent_of_the_mean_size": 27.1, "mean_absolute_difference_in_changes_between_members_as_percent_of_their_mean_size": 7.6}, "BEEF-vdW against rev-vdW-DF2": {"on_each_member's_sign": {"agree": 8, "disagree": 0}, "on_each_pair's_order": {"agree": 26, "disagree": 0, "too_close_to_tell": 2}, "mean_difference": 0.0363, "mean_absolute_difference_as_percent_of_the_mean_size": 2.3, "mean_absolute_difference_in_changes_between_members_as_percent_of_their_mean_size": 6.9}}}, {"quantity": "the change of work function, in eV", "methods_and_checks": ["Plane-wave PAW DFT in VASP 6.6.1, at 0 K with no vibrations. rev-vdW-DF2 relaxed the structures, and r²SCAN+rVV10, optB88-vdW and BEEF-vdW are single points on those. This slab is thin: in single points with six more planes, three layers bound 0.05 to 0.14 eV (3 to 4%) more weakly, and their changes of work function were up to 0.1 eV (8%) more negative. These calculations missed our marks against measured monolayers, as their changes of work function are off by 69 to 87%, mostly too negative, and their energies are unchecked. A second, harder search of 55 random layers found a packing over 0.1 eV lower for 3 of them, by up to 0.3 eV (16%). It moved their changes of work function, which depend strongly on the packing, by about 0.14 eV (12%) on average, and by up to 1.6 eV."], "members": [{"member": "R–COOH → RCOO* + ½ H₂", "rev-vdW-DF2": 0.3, "r²SCAN+rVV10": 0.2, "optB88-vdW": 0.34, "BEEF-vdW": 0.37}, {"member": "R–C≡CH → RCC* + ½ H₂", "rev-vdW-DF2": 0.37, "r²SCAN+rVV10": 0.29, "optB88-vdW": 0.42, "BEEF-vdW": 0.43}, {"member": "R–NH₂ → RNH₂*", "rev-vdW-DF2": -1.21, "r²SCAN+rVV10": -1.34, "optB88-vdW": -1.19, "BEEF-vdW": -1.2}, {"member": "R–OH → RO* + ½ H₂", "rev-vdW-DF2": -0.67, "r²SCAN+rVV10": -0.73, "optB88-vdW": -0.64, "BEEF-vdW": -0.61}, {"member": "R–PO(OH)₂ → RPO₃* + H₂", "rev-vdW-DF2": 0.79, "r²SCAN+rVV10": 0.73, "optB88-vdW": 0.85, "BEEF-vdW": 0.9}, {"member": "R–PO(OH)₂ → RPO₃H* + ½ H₂", "rev-vdW-DF2": -0.09, "r²SCAN+rVV10": -0.16, "optB88-vdW": -0.04, "BEEF-vdW": -0.01}, {"member": "R–SH → RS* + ½ H₂", "rev-vdW-DF2": 0.25, "r²SCAN+rVV10": 0.2, "optB88-vdW": 0.29, "BEEF-vdW": 0.31}, {"member": "R–SO₃H → RSO₃* + ½ H₂", "rev-vdW-DF2": 0.08, "r²SCAN+rVV10": 0.0, "optB88-vdW": 0.11, "BEEF-vdW": 0.17}], "agreement": {"margin": 0.3, "all methods": {"on_each_member's_sign": {"agree": 3, "disagree": 0, "too_close_to_tell": 5}, "on_each_pair's_order": {"agree": 21, "disagree": 0, "too_close_to_tell": 7}}, "r²SCAN+rVV10 against rev-vdW-DF2": {"on_each_member's_sign": {"agree": 3, "disagree": 0, "too_close_to_tell": 5}, "on_each_pair's_order": {"agree": 21, "disagree": 0, "too_close_to_tell": 7}, "mean_difference": -0.0788, "mean_absolute_difference_as_percent_of_the_mean_size": 16.8, "mean_absolute_difference_in_changes_between_members_as_percent_of_their_mean_size": 4.0}, "optB88-vdW against rev-vdW-DF2": {"on_each_member's_sign": {"agree": 4, "disagree": 0, "too_close_to_tell": 4}, "on_each_pair's_order": {"agree": 21, "disagree": 0, "too_close_to_tell": 7}, "mean_difference": 0.04, "mean_absolute_difference_as_percent_of_the_mean_size": 8.5, "mean_absolute_difference_in_changes_between_members_as_percent_of_their_mean_size": 2.1}, "BEEF-vdW against rev-vdW-DF2": {"on_each_member's_sign": {"agree": 4, "disagree": 0, "too_close_to_tell": 4}, "on_each_pair's_order": {"agree": 21, "disagree": 0, "too_close_to_tell": 7}, "mean_difference": 0.0675, "mean_absolute_difference_as_percent_of_the_mean_size": 14.4, "mean_absolute_difference_in_changes_between_members_as_percent_of_their_mean_size": 4.5}}}]}